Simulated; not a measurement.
{"material": "I-4 Zr₃Te(110) on F-43m AlAs(110)", "family": "metals on semiconductors and insulators", "design": {"substrate": "AlAs", "film": "Zr3Te", "fit": 1}, "method": "One abrupt interface between two stoichiometric slabs in vacuum, at 0 K, with the film strained to the substrate. Indices are on the axes of each space group's standard setting. Each crystal was relaxed beforehand in r²SCAN+rVV10 in VASP. The learned potential PET-MAD ranked its faces and endings, and with D3 chose the arrangement, and but for magnetic metals and some other magnets set the film's thinning and inner displacements and each slab's far face, which DFT holds as they are. r²SCAN+rVV10 in our DFT code (PAW, 480 eV, dipole correction) relaxed up to 6 Å on each side of the interface, and the same atoms of each slab alone, for up to three pairs of endings. The values are those of the pair with the highest work of separation less the cost of its two cuts, which is the potential's less what the bare slabs gain in DFT. Band edges are those of the unstrained bulk crystals in HSE06, plus any spin–orbit shift from r²SCAN in VASP, lined up by the atoms' potentials in each slab's middle, and followed to the interface along any field there.", "check_against_measurements": {"summary": "The barriers were compared with published measurements on 249 pairs, whatever face was measured and with a pair's two barriers related by its measured gap, and were 0.45 eV off for electrons and 0.53 for holes (root mean square), with the largest misses on wide gaps. Their differences between two substrates under one metal beat predicting none, though for electrons only narrowly without the gaps of over 5 eV, but those between two metals on one substrate didn't: they were 0.44 eV off against 0.38, though 70% of those measured at 0.2 eV or more had the right sign. The works were compared with those of 62 pairs, mostly from liquid drops on ceramics or glass and then raised by 28% (the median by which the solid metals' calculated surface energies exceed their liquids' measured surface tensions), and were 0.76 J/m² too high on average, most of all on nitrides, SiC and diamond, and their differences were worse than predicting none (1.04 against 0.54 J/m²). The dipole is unchecked. Where two metals' barriers were calculated to differ by 0.65 eV or more, the measured difference was typically a third of that, so a ranking of metals is the calculation's, and may not hold in real contacts. The 25 electron barriers that were calculated at 0.6 eV or less, with 1.5 eV or more for holes, were 0.5 eV too low on average. About a fifth of the library was added after this comparison: most of its magnets, ordered alloys and semimetals, every crystal of over 24 atoms, and those with Pr, Nd or a noble gas. Eleven electron barriers with those metals, seven of them Cr's, were then 0.77 eV off, or 0.43 without Cr on BN, which was 2.2 eV too low. Three more were stopped unfinished.", "properties": {"electron barrier": {"bar": "missed, with an error in a change of substrate of 0.63 eV, against a bar of 0.40 and 1.31 for predicting no change", "least_change_taken_as_resolved": "0.65 eV"}, "hole barrier": {"bar": "missed, with an error in a change of substrate of 0.80 eV, against a bar of 0.40 and 1.71 for predicting no change", "least_change_taken_as_resolved": "0.8 eV"}}, "failed": {"a barrier's change between two metals on one substrate": "an error of 0.44 eV, against a bar of 0.40 and 0.38 for predicting no change", "work of separation": "an error in a change of 1.04 J/m², against a bar of 0.45 and 0.54 for predicting no change"}}, "known_limit": "Against measurements of liquid metals on crystals with a gap, this method's works of separation did worse than predicting no change. They are those of ideal, clean faces, and can be many times the measured ones, above all on diamond, SiC and nitrides. Our DFT code often warns that a k-mesh, which is shifted off Γ, lacks the crystal's symmetry. For 107 bulk crystals with that warning, the HSE06 gaps were within 0.1 eV of VASP's. Its effect on the slabs is untested.", "warnings": ["Nothing tests how far the two crystals would react in time, or whether this interface could be grown. Other faces, endings or oxygen contents can give very different values."], "caution": "Some of these results are doubtful; see the notes after them.", "substrate": {"formula": "AlAs", "space_group": "F-43m", "lattice_lengths_A": [5.667, 5.667, 5.667], "face": "(110)", "cells_in_the_ending": 1, "outer_planes_before_relaxing": "AlAs, AlAs at 2.0 Å", "on_the_relaxed_bare_face": "each element's outermost atom lies at a depth of 0.0 Å for As and 0.7 Å for Al", "hse06_gap_eV": 1.98, "r2scan_rvv10_gap_without_spin_orbit_coupling_eV": 1.76, "spin_orbit_coupling_included": true, "bare_ionisation_energy_eV": 5.74, "bare_electron_affinity_eV": 3.76}, "film": {"formula": "Zr3Te", "space_group": "I-4", "lattice_lengths_A": [11.365, 11.365, 5.649], "face": "(110)", "cells_in_the_ending": 1, "outer_planes_before_relaxing": "Zr, Zr₂ at 1.3 Å, Zr₂ at 1.7 Å, Zr at 3.0 Å", "on_the_relaxed_bare_face": "each element's outermost atom lies at a depth of 0.0 Å for Zr and 3.3 Å for Te", "note": "The lattice lengths are the unstrained crystal's, and the bare levels the strained film's.", "bare_work_function_eV": 3.55}, "fit": "2 cells of Zr₃Te(110) on 4 of AlAs(110), with [001] along [001], in 90.8 Å² and 136 atoms; the film is strained by +0.3% and −0.3% in the plane and +0.0% along its normal", "values": {"electron_barrier_eV": 0.41, "hole_barrier_eV": 1.57, "work_of_separation_J_per_m2": 3.06, "shortest_distance_across_A": 2.7, "interface_dipole_eV": -0.63}, "standard_errors": {}, "definitions": {"electron_barrier_eV": "The substrate's conduction edge less the Fermi level.", "hole_barrier_eV": "The Fermi level less the substrate's valence edge.", "work_of_separation_J_per_m2": "The energy to part the interface into two relaxed slabs, with the film still strained.", "shortest_distance_across_A": "The shortest distance between an atom of the substrate and one of the film.", "interface_dipole_eV": "How far joining raises the film's levels against the substrate's, from where a common vacuum level puts them."}, "search": ["the learned potential PET-MAD, with D3's dispersion, relaxed 48 placings of 3 pairs of endings, and has a work of separation of 3.17 J/m² for this one", "AlAs ends, before relaxing and in one cell of its face, in AlAs, AlAs at 2.0 Å", "Zr₃Te ends, before relaxing and in one cell of its face, in Zr, Zr₂ at 1.3 Å, Zr₂ at 1.7 Å, Zr at 3.0 Å"], "other_endings": ["in the same DFT with Zr₃Te ending in Zr₂, ZrTe at 0.6 Å, Te at 1.2 Å, Zr at 1.8 Å, which ranks 1.35 J/m² behind: electron barrier 0.86 eV, hole barrier 1.12 eV, dipole −1.35 eV and work of separation 1.62 J/m², with a bare work function of 3.27 eV for Zr₃Te and Zr–As nearest across (its joined cell's furthest atom, of Te, moved 0.77 Å)"], "bonding": "shortest distance across 2.70 Å (Zr–As, the film's atom first); contacts within 1.17 times their covalent radii and 0.7 Å of both atoms' shortest: Zr–As 17.6 per nm² at 2.70–3.11 Å, Zr–Al 16.5 per nm² at 2.77–3.27 Å", "structure": {"cell_A": [[0.0, 5.667, 0.0], [-16.029, 0.0, 0.0], [0.0, 0.0, 46.08]], "symbols": "Al As Al As Al As Al As Al As Al As Al As Al As Al As Al As Al As Al As Al As Al As Al As Al As Al As Al As Al As Al As Al As Al As Al As Al As Al As Al As Al As Al As Al As Al As Al As Al As Al As Al As Al As Al As Te Te Zr Zr Zr Zr Zr Zr Te Te Zr Zr Zr Zr Zr Zr Te Te Zr Zr Zr Zr Zr Zr Te Te Zr Zr Zr Zr Zr Zr Te Te Zr Zr Zr Zr Zr Zr Te Te Zr Zr Zr Zr Zr Zr Te Te Zr Zr Zr Zr Zr Zr Te Te Zr Zr Zr Zr Zr Zr", "substrate_atoms": 72, "positions_from_the_learned_potential_A": [[-12.03, 5.24, 7.37], [-10.02, 4.08, 6.7], [-10.02, 2.85, 8.82], [-12.02, 1.43, 8.93], [-12.02, 5.65, 10.93], [-10.02, 4.22, 10.89], [-10.02, 2.83, 12.92], [-12.02, 1.42, 12.92], [-12.02, 0.0, 14.92], [-10.02, 4.25, 14.92], [-10.02, 2.83, 16.92], [-12.02, 1.42, 16.92], [-12.02, 5.66, 18.91], [-10.01, 4.24, 18.94], [-9.98, 2.74, 20.88], [-12.08, 1.3, 21.08], [-12.05, 2.82, 23.01], [-10.04, 4.26, 22.75], [-8.02, 5.24, 7.37], [-6.01, 4.08, 6.7], [-6.01, 2.85, 8.82], [-8.02, 1.43, 8.93], [-8.01, 5.65, 10.93], [-6.01, 4.22, 10.89], [-6.01, 2.83, 12.92], [-8.01, 1.42, 12.92], [-8.01, 0.0, 14.92], [-6.01, 4.25, 14.92], [-6.01, 2.83, 16.92], [-8.01, 1.42, 16.92], [-8.0, 0.0, 18.92], [-6.0, 4.29, 18.92], [-6.09, 2.92, 20.91], [-7.96, 1.36, 20.97], [-6.77, 1.04, 23.14], [-6.47, 4.04, 23.19], [-4.01, 5.24, 7.37], [-2.01, 4.08, 6.7], [-2.0, 2.85, 8.82], [-4.01, 1.43, 8.93], [-4.01, 5.65, 10.93], [-2.0, 4.22, 10.89], [-2.0, 2.83, 12.92], [-4.01, 1.42, 12.92], [-4.01, 0.0, 14.92], [-2.0, 4.25, 14.92], [-2.0, 2.83, 16.92], [-4.01, 1.42, 16.92], [-4.01, 0.02, 18.9], [-2.02, 4.27, 18.89], [-1.98, 2.75, 20.78], [-4.07, 1.44, 20.94], [-4.1, 5.44, 22.85], [-1.96, 4.1, 22.78], [-0.0, 5.24, 7.37], [-14.03, 4.08, 6.7], [-14.02, 2.85, 8.82], [-0.0, 1.43, 8.93], [-16.03, 5.65, 10.93], [-14.02, 4.22, 10.89], [-14.03, 2.83, 12.92], [0.0, 1.42, 12.92], [0.0, 0.0, 14.92], [-14.03, 4.25, 14.92], [-14.03, 2.83, 16.92], [-16.03, 1.42, 16.92], [-16.02, 5.62, 18.86], [-14.01, 4.24, 18.96], [-14.11, 2.82, 20.94], [-0.0, 1.34, 20.84], [-0.21, 0.25, 23.0], [-14.38, 4.01, 23.19], [-14.42, 1.58, 39.38], [-9.77, 1.09, 38.84], [-14.83, 4.42, 38.45], [-9.05, 3.94, 38.1], [-12.09, 2.53, 37.82], [-11.48, 5.53, 36.48], [-14.47, 1.14, 36.35], [-8.72, 1.39, 36.01], [-13.79, 3.96, 35.82], [-9.15, 4.23, 35.26], [-11.56, 2.45, 34.73], [-14.98, 2.6, 33.5], [-13.25, 0.05, 33.4], [-10.27, 0.05, 33.06], [-8.53, 2.61, 32.98], [-11.96, 2.43, 31.74], [-14.37, 4.2, 31.18], [-9.74, 3.92, 30.64], [-14.81, 1.36, 30.51], [-9.07, 1.08, 30.19], [-12.04, 5.54, 30.0], [-11.45, 2.65, 28.45], [-14.46, 3.89, 28.27], [-8.68, 4.09, 27.87], [-13.77, 1.04, 27.87], [-9.11, 1.24, 27.23], [-11.6, 5.2, 26.68], [-14.93, 5.48, 25.49], [-13.32, 2.67, 25.49], [-10.31, 2.78, 25.16], [-8.67, 5.31, 24.8], [-12.09, 0.01, 23.77], [-6.41, 4.41, 39.38], [-1.76, 3.92, 38.84], [-6.81, 1.58, 38.45], [-1.03, 1.11, 38.1], [-4.07, 5.36, 37.82], [-3.46, 2.69, 36.48], [-6.46, 3.97, 36.35], [-0.71, 4.23, 36.01], [-5.78, 1.12, 35.82], [-1.14, 1.4, 35.26], [-3.55, 5.28, 34.73], [-6.97, 5.43, 33.5], [-5.23, 2.89, 33.4], [-2.25, 2.88, 33.06], [-0.52, 5.44, 32.98], [-3.94, 5.26, 31.74], [-6.35, 1.37, 31.18], [-1.72, 1.08, 30.64], [-6.8, 4.19, 30.51], [-1.06, 3.92, 30.19], [-4.03, 2.71, 30.0], [-3.45, 5.53, 28.43], [-6.41, 1.09, 28.3], [-0.67, 1.39, 27.89], [-5.76, 3.91, 27.81], [-1.12, 4.21, 27.2], [-3.55, 2.43, 26.68], [-6.95, 2.57, 25.49], [-5.3, 5.6, 25.37], [-2.28, 0.05, 25.06], [-0.59, 2.69, 24.78], [-4.05, 2.51, 23.7]], "relaxed_positions_A": [[-12.03, 5.24, 7.37], [-10.02, 4.08, 6.7], [-10.02, 2.85, 8.82], [-12.02, 1.43, 8.93], [-12.02, 5.65, 10.93], [-10.02, 4.22, 10.89], [-10.02, 2.83, 12.92], [-12.02, 1.42, 12.92], [-12.02, 0.0, 14.92], [-10.02, 4.25, 14.92], [-10.02, 2.83, 16.92], [-12.02, 1.42, 16.92], [-12.02, 5.67, 18.95], [-10.01, 4.24, 18.95], [-9.96, 2.75, 20.93], [-12.08, 1.31, 21.1], [-12.03, 2.9, 23.04], [-9.99, 4.26, 22.81], [-8.02, 5.24, 7.37], [-6.01, 4.08, 6.7], [-6.01, 2.85, 8.82], [-8.02, 1.43, 8.93], [-8.01, 5.65, 10.93], [-6.01, 4.22, 10.89], [-6.01, 2.83, 12.92], [-8.01, 1.42, 12.92], [-8.01, 0.0, 14.92], [-6.01, 4.25, 14.92], [-6.01, 2.83, 16.92], [-8.01, 1.42, 16.92], [-7.99, -0.01, 18.93], [-5.98, 4.29, 18.9], [-6.07, 2.93, 20.91], [-7.93, 1.37, 20.95], [-6.83, 1.03, 23.15], [-6.42, 4.02, 23.2], [-4.01, 5.24, 7.37], [-2.01, 4.08, 6.7], [-2.0, 2.85, 8.82], [-4.01, 1.43, 8.93], [-4.01, 5.65, 10.93], [-2.0, 4.22, 10.89], [-2.0, 2.83, 12.92], [-4.01, 1.42, 12.92], [-4.01, 0.0, 14.92], [-2.0, 4.25, 14.92], [-2.0, 2.83, 16.92], [-4.01, 1.42, 16.92], [-4.0, 0.02, 18.91], [-2.02, 4.27, 18.88], [-1.97, 2.76, 20.78], [-4.04, 1.44, 20.94], [-4.08, 5.49, 22.87], [-1.94, 4.08, 22.79], [-0.0, 5.24, 7.37], [-14.03, 4.08, 6.7], [-14.02, 2.85, 8.82], [-0.0, 1.43, 8.93], [-16.03, 5.65, 10.93], [-14.02, 4.22, 10.89], [-14.03, 2.83, 12.92], [0.0, 1.42, 12.92], [0.0, 0.0, 14.92], [-14.03, 4.25, 14.92], [-14.03, 2.83, 16.92], [-16.03, 1.42, 16.92], [-16.01, 5.62, 18.87], [-14.0, 4.23, 18.95], [-14.12, 2.83, 20.97], [-0.01, 1.34, 20.85], [-0.25, 0.26, 23.03], [-14.37, 4.02, 23.19], [-14.4, 1.55, 39.43], [-9.74, 1.06, 38.88], [-14.8, 4.39, 38.49], [-9.02, 3.92, 38.14], [-12.06, 2.5, 37.86], [-11.45, 5.5, 36.52], [-14.44, 1.11, 36.39], [-8.69, 1.36, 36.06], [-13.76, 3.93, 35.86], [-9.13, 4.2, 35.3], [-11.53, 2.42, 34.78], [-14.96, 2.57, 33.54], [-13.22, 0.02, 33.44], [-10.24, 0.02, 33.1], [-8.5, 2.58, 33.03], [-11.93, 2.4, 31.79], [-14.34, 4.17, 31.23], [-9.71, 3.89, 30.69], [-14.78, 1.33, 30.55], [-9.05, 1.06, 30.23], [-12.02, 5.51, 30.04], [-11.5, 2.64, 28.5], [-14.48, 3.86, 28.3], [-8.74, 4.07, 27.94], [-13.8, 1.01, 27.89], [-9.16, 1.23, 27.31], [-11.63, 5.18, 26.7], [-14.96, 5.45, 25.52], [-13.37, 2.67, 25.51], [-10.32, 2.74, 25.21], [-8.63, 5.3, 24.9], [-12.07, 0.05, 23.77], [-6.38, 4.38, 39.43], [-1.73, 3.9, 38.88], [-6.78, 1.56, 38.49], [-1.0, 1.08, 38.14], [-4.04, 5.34, 37.86], [-3.44, 2.67, 36.52], [-6.43, 3.95, 36.39], [-0.68, 4.2, 36.06], [-5.75, 1.09, 35.86], [-1.11, 1.37, 35.3], [-3.52, 5.26, 34.78], [-6.94, 5.4, 33.54], [-5.2, 2.86, 33.44], [-2.23, 2.85, 33.1], [-0.49, 5.41, 33.03], [-3.92, 5.23, 31.79], [-6.32, 1.34, 31.23], [-1.69, 1.05, 30.69], [-6.77, 4.16, 30.55], [-1.03, 3.89, 30.23], [-4.0, 2.68, 30.04], [-3.48, 5.51, 28.47], [-6.43, 1.07, 28.3], [-0.7, 1.37, 27.91], [-5.8, 3.88, 27.85], [-1.14, 4.18, 27.27], [-3.58, 2.41, 26.72], [-6.96, 2.54, 25.5], [-5.31, 5.56, 25.4], [-2.29, -0.0, 25.12], [-0.58, 2.65, 24.86], [-4.01, 2.57, 23.76]], "largest_force_eV_per_A": 0.032}, "notes_on_the_results": {"warnings": ["The joined cell has rearranged, moving an atom of Al in AlAs by 2.9 Å, and another search could end elsewhere."]}, "run_times": ["structure search with the learned potential PET-MAD and D3 (136 atoms): 346 s on 16 vCPUs (AMD EPYC).", "r²SCAN+rVV10 potentials and edges of a bulk crystal in our DFT code (2 atoms): 4 s on 16 vCPUs (AMD EPYC).", "HSE06 band edges of a bulk crystal in our DFT code (2 atoms): 6 s on 16 vCPUs (AMD EPYC).", "r²SCAN+rVV10 relaxation of a slab in our DFT code, 5 runs (64 to 136 atoms): 39 to 505 s each on 16 vCPUs (AMD EPYC).", "r²SCAN+rVV10 single point of a slab in our DFT code, 5 runs (64 to 136 atoms): 44 to 267 s each on 16 vCPUs (AMD EPYC)."]}